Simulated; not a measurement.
{"formula": "RaGa2GeS6", "space_group": "P1", "property": "effective masses", "method": {"name": "r²SCAN without spin–orbit coupling or phonons, as the bare bands' conductivity masses, averaged over each edge's carriers at 300 K", "program": "The DFT code and BoltzTraP2 26.3.1", "known_error": "In our tests against HSE06 with spin–orbit coupling, r²SCAN's mean masses were 8% off for the electrons of 12 semiconductors and 13% off for the holes of nine, which were mostly too light."}, "notes": ["A carrier's mass is the harmonic mean over directions.", "The distance to the next band is the least at one k-point, among the states within 0.1 eV of the edge.", "Spin–orbit coupling on its heavy atoms can change the masses markedly.", "Coordinates of k are in the reciprocal axes of the conventional cell.", "The remaining notes are on the crystal's structure and ground state.", "Nearly all the compounds of Ra from which the hull is built are copies of like elements' compounds, so a missing competing phase is likelier than usual.", "The gap in r²SCAN is typically 20 to 30% too narrow, by our tests."], "caution": "Some of these results are doubtful; see the notes after them.", "values": {"electron_mass_mₑ": 1.5, "electron_masses_by_direction_mₑ": {"at 22° from [111]": 0.87, "at 6° from [11−1]": 2.0, "at 10° from [1−10]": 2.7}, "electron_density_of_states_mass_mₑ": 2.9, "effective_density_of_conduction_states_at_300_K_per_cm3": 1.2e+20, "conduction_bottom_at": "near k = (0.42, 0.39, −0.55)", "distance_to_the_next_conduction_band_eV": 0.2, "hole_mass_mₑ": 1.8, "hole_masses_by_direction_mₑ": {"at 22° from [111]": 0.91, "at 23° from [1−11]": 2.8, "at 20° from [10−1]": 4.5}, "hole_density_of_states_mass_mₑ": 5.0, "effective_density_of_valence_states_at_300_K_per_cm3": 2.8e+20, "valence_top_at": "near k = (0.27, 0.28, 0.25)", "distance_to_the_next_valence_band_eV": 0.11}, "structure": {"cell": {"a": 6.303, "b": 6.331, "c": 6.426, "alpha": 99.79, "beta": 102, "gamma": 99.52}, "sites": [["Ra", "1a", 0, 0, 0], ["Ga", "1a", 0.2059, 0.4794, 0.5968], ["Ga", "1a", 0.4659, 0.6181, 0.1842], ["Ge", "1a", 0.6199, 0.1968, 0.4569], ["S", "1a", 0.1346, 0.566, 0.2667], ["S", "1a", 0.3003, 0.1433, 0.5515], ["S", "1a", 0.4296, 0.7447, 0.8718], ["S", "1a", 0.5703, 0.2862, 0.1343], ["S", "1a", 0.7455, 0.8862, 0.4226], ["S", "1a", 0.8865, 0.4208, 0.7223]], "relaxed_in": "r²SCAN", "starting_structure": "a guess, made by putting other elements into another crystal's structure, with its cell estimated from like compounds, by learned potentials and a fit to DFT's volumes"}, "ground_state": {"method": "r²SCAN", "program": "dft", "energy_above_hull_meV_per_atom": 0, "magnetic_order": "none"}, "notes_on_the_results": {"notes": ["HSE06 puts the conduction bottom at Γ, so the electrons' masses may differ from these.", "HSE06 puts the valence top at Γ, so the holes' masses may differ from these."]}, "run_times": {"this_property": ["r²SCAN single point with band energies, 5 runs (10 atoms, 48 k-points): from 16 s (bands at 122 k-points) to 58 s (bands at 320 k-points) on 16 vCPUs, summing to 2.1 min.", "r²SCAN single point with band energies (10 atoms, 48 k-points, bands at 2 k-points): 10 s on 4 vCPUs (AMD EPYC).", "BoltzTraP2, band interpolation and Boltzmann transport (10 atoms, 5 bands, 638 irreducible k-points): 8 s on 4 vCPUs (AMD EPYC).", "Together these used 36 vCPU-minutes."]}}